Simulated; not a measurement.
{"material": "Pnma Bi₂S₃(100) on I-42d ZnGeAs₂(110)", "family": "junctions of semiconductors and insulators", "design": {"substrate": "ZnGeAs2", "film": "Bi2S3", "fit": 1}, "method": "One abrupt interface between two stoichiometric slabs in vacuum, at 0 K, with the film strained to the substrate. Indices are on the axes of each space group's standard setting. Each crystal was relaxed beforehand in r²SCAN+rVV10 in VASP. The learned potential PET-MAD ranked its faces and endings, and with D3 chose the arrangement, and but for magnetic metals and some other magnets set the film's thinning and inner displacements and each slab's far face, which DFT holds as they are. r²SCAN+rVV10 in our DFT code (PAW, 480 eV, dipole correction) relaxed up to 6 Å on each side of the interface, and the same atoms of each slab alone, for up to three pairs of endings. The values are those of the pair with the highest work of separation less the cost of its two cuts, which is the potential's less what the bare slabs gain in DFT. Band edges are those of the unstrained bulk crystals in HSE06, plus any spin–orbit shift, lined up by the atoms' potentials in each slab's middle, and followed to the interface along any field there. The spin–orbit shifts of Bi₂S₃ are HSE06's own, on that build. They're how far the whole zone's edges move, against the mean potential, when the coupling is turned on. The spin–orbit shifts of ZnGeAs₂ are from r²SCAN in VASP.", "check_against_measurements": {"summary": "The valence offsets were compared with published measurements on 103 pairs, whatever face was measured, and the conduction offsets on 40, many of them derived from measured gaps. They were 0.91 and 0.93 eV off (root mean square). Half of the valence offsets were within 0.38 eV, but 19 missed by over 1 eV, and the worst by 3.9 eV. Sorted afterwards, those with a face that is said to be made neutral by a partly filled plane, or with a warning of a field, did no better than predicting no change, and those with a gap of over 6 eV were about 1.2 eV off. The work and the dipole are unchecked. About a fifth of the library was added after this comparison: most of its magnets, ordered alloys and semimetals, every crystal of over 24 atoms, and those with Pr, Nd or a noble gas.", "properties": {"valence offset": {"bar": "missed, with a mean error in a change of 0.92 eV, against a bar of 0.35 and 1.76 for predicting no change", "least_change_taken_as_resolved": "0.95 eV"}, "conduction offset": {"bar": "missed, with a mean error in a change of 0.70 eV, against a bar of 0.35 and 1.42 for predicting no change", "least_change_taken_as_resolved": "0.95 eV"}}}, "known_limit": "Our DFT code often warns that a k-mesh, which is shifted off Γ, lacks the crystal's symmetry. For 107 bulk crystals with that warning, the HSE06 gaps were within 0.1 eV of VASP's. Its effect on the slabs is untested.", "warnings": ["Nothing tests how far the two crystals would react in time, or whether this interface could be grown. Other faces, endings or oxygen contents can give very different values."], "caution": "Some of these results are doubtful; see the notes after them.", "substrate": {"formula": "ZnGeAs2", "space_group": "I-42d", "lattice_lengths_A": [5.655, 5.655, 11.166], "face": "(110)", "cells_in_the_ending": 1, "outer_planes_before_relaxing": "ZnGeAs₂, ZnGeAs₂ at 2.0 Å", "on_the_relaxed_bare_face": "each element's outermost atom lies at a depth of 0.0 Å for As, 0.8 Å for Zn and 0.8 Å for Ge", "hse06_gap_eV": 1.02, "r2scan_rvv10_gap_without_spin_orbit_coupling_eV": 0.65, "spin_orbit_coupling_included": true, "bare_ionisation_energy_eV": 5.14, "bare_electron_affinity_eV": 4.12}, "film": {"formula": "Bi2S3", "space_group": "Pnma", "lattice_lengths_A": [11.379, 3.986, 11.102], "face": "(100)", "cells_in_the_ending": 1, "outer_planes_before_relaxing": "S, Bi at 0.6 Å, S at 1.0 Å, S at 1.9 Å", "on_the_relaxed_bare_face": "each element's outermost atom lies at a depth of 0.0 Å for S and 0.7 Å for Bi", "note": "The lattice lengths are the unstrained crystal's, and the bare levels the strained film's.", "hse06_gap_eV": 1.47, "r2scan_rvv10_gap_without_spin_orbit_coupling_eV": 1.64, "spin_orbit_coupling_included": true, "bare_ionisation_energy_eV": 6.13, "bare_electron_affinity_eV": 4.66}, "fit": "2 cells of Bi₂S₃(100) on 2 of ZnGeAs₂(110), with [010] along [1-10], in 89.3 Å² and 176 atoms; the film is strained by +0.6% and +0.3% in the plane and −0.1% along its normal", "values": {"valence_offset_eV": null, "conduction_offset_eV": null, "work_of_separation_J_per_m2": 0.5, "shortest_distance_across_A": 2.31, "interface_dipole_eV": null, "alignment": null}, "standard_errors": {}, "definitions": {"valence_offset_eV": "The film's valence edge less the substrate's.", "conduction_offset_eV": "The film's conduction edge less the substrate's.", "work_of_separation_J_per_m2": "The energy to part the interface into two relaxed slabs, with the film still strained.", "shortest_distance_across_A": "The shortest distance between an atom of the substrate and one of the film.", "interface_dipole_eV": "How far joining raises the film's levels against the substrate's, from where a common vacuum level puts them."}, "search": ["the learned potential PET-MAD, with D3's dispersion, relaxed 32 placings, and has a work of separation of 0.53 J/m² for this one", "ZnGeAs₂ ends, before relaxing and in one cell of its face, in ZnGeAs₂, ZnGeAs₂ at 2.0 Å", "Bi₂S₃ ends, before relaxing and in one cell of its face, in S, Bi at 0.6 Å, S at 1.0 Å, S at 1.9 Å"], "other_endings": [], "bonding": "shortest distance across 2.31 Å (S–As, the film's atom first); contacts within 1.17 times their covalent radii and 0.7 Å of both atoms' shortest: S–As 1.1 per nm² at 2.31 Å, S–Ge 1.1 per nm² at 2.32 Å, S–Zn 1.1 per nm² at 2.37 Å, Bi–As 2.2 per nm² at 2.76–2.89 Å", "structure": {"cell_A": [[4.657, 6.502, 0.0], [-9.078, 6.502, 0.0], [0.0, 0.0, 60.48]], "symbols": "As Zn Ge As As Zn Ge As As Zn Ge As As Zn Ge As As Zn Ge As As Zn Ge As As Zn Ge As As Zn Ge As As Zn Ge As As Zn Ge As As Zn Ge As As Zn Ge As As Zn Ge As As Zn Ge As As Zn Ge As As Zn Ge As As Zn Ge As As Zn Ge As As Zn Ge As As Zn Ge As As Zn Ge As As Zn Ge As As Zn Ge As As Zn Ge As S Bi S S Bi Bi S S Bi S S Bi S S Bi Bi S S Bi S S Bi S S Bi Bi S S Bi S S Bi S S Bi Bi S S Bi S S Bi S S Bi Bi S S Bi S S Bi S S Bi Bi S S Bi S S Bi S S Bi Bi S S Bi S S Bi S S Bi Bi S S Bi S", "substrate_atoms": 96, "positions_from_the_learned_potential_A": [[1.35, 3.98, 7.13], [-0.75, 3.07, 7.9], [-5.36, 6.15, 7.92], [-3.23, 7.16, 7.36], [-6.75, 7.35, 9.47], [2.26, 3.31, 9.35], [-9.04, 6.49, 9.46], [-4.47, 10.55, 9.5], [-3.32, 7.3, 11.48], [-5.63, 6.5, 11.49], [-1.12, 3.24, 11.48], [1.19, 4.05, 11.46], [-4.45, 10.56, 13.48], [-9.08, 6.5, 13.48], [-6.75, 9.75, 13.48], [-6.78, 7.32, 13.48], [1.2, 4.07, 15.48], [-1.11, 3.25, 15.48], [-5.64, 6.5, 15.48], [-3.35, 7.31, 15.48], [-6.78, 7.31, 17.48], [2.33, 3.25, 17.48], [-9.08, 6.5, 17.48], [-4.45, 10.57, 17.48], [-3.34, 7.32, 19.47], [1.22, 6.5, 19.48], [-1.11, 3.25, 19.48], [1.19, 4.06, 19.48], [-4.45, 10.56, 21.47], [0.0, 0.0, 21.48], [2.33, 3.25, 21.48], [-6.78, 7.32, 21.48], [1.2, 4.07, 23.47], [-1.11, 3.25, 23.48], [-5.64, 6.5, 23.48], [-3.35, 7.31, 23.48], [-6.77, 7.31, 25.48], [2.33, 3.26, 25.48], [-4.42, 12.98, 25.47], [-4.43, 10.54, 25.48], [-3.32, 7.28, 27.5], [1.28, 6.4, 27.54], [-1.09, 3.31, 27.39], [1.22, 4.01, 27.48], [-4.57, 10.58, 29.44], [-8.75, 6.41, 29.08], [2.06, 3.46, 29.77], [-6.71, 7.52, 29.49], [-5.52, 3.98, 7.13], [-2.96, 9.57, 7.9], [1.51, 6.15, 7.92], [3.64, 7.16, 7.36], [0.11, 7.35, 9.47], [-4.6, 3.31, 9.35], [-2.17, 6.49, 9.46], [-2.26, 4.05, 9.5], [3.54, 7.3, 11.48], [1.24, 6.5, 11.49], [-3.33, 9.74, 11.48], [-1.02, 10.55, 11.46], [-2.24, 4.06, 13.48], [-2.21, 6.5, 13.48], [-4.54, 3.25, 13.48], [0.09, 7.32, 13.48], [-5.67, 4.07, 15.48], [-3.32, 9.75, 15.48], [1.22, 6.5, 15.48], [3.52, 7.31, 15.48], [0.09, 7.31, 17.48], [-4.54, 3.25, 17.48], [-2.21, 6.5, 17.48], [-2.24, 4.07, 17.48], [-1.13, 0.81, 19.47], [-5.64, 6.5, 19.48], [-3.32, 9.75, 19.48], [-1.02, 10.56, 19.48], [-2.24, 4.06, 21.47], [-2.21, 6.5, 21.48], [-4.54, 3.25, 21.48], [0.09, 7.32, 21.48], [-5.67, 4.07, 23.47], [-3.32, 9.75, 23.48], [1.22, 6.5, 23.48], [3.52, 7.31, 23.48], [0.1, 7.31, 25.52], [0.1, 9.75, 25.47], [-2.21, 6.51, 25.47], [-2.27, 4.08, 25.41], [-1.14, 0.86, 27.42], [-5.66, 6.55, 27.53], [-3.32, 9.73, 27.52], [-5.68, 4.1, 27.45], [-2.04, 3.86, 29.53], [-2.15, 6.31, 29.42], [-4.36, 3.17, 29.26], [0.11, 7.27, 29.56], [2.78, 5.5, 53.35], [0.29, 4.83, 52.61], [-5.07, 8.67, 52.41], [-0.13, 7.59, 51.41], [-4.88, 10.99, 51.19], [-3.01, 7.19, 50.63], [1.08, 4.26, 50.26], [-2.95, 9.61, 49.46], [0.8, 6.92, 49.06], [-1.82, 6.34, 48.41], [-5.21, 11.24, 47.6], [-4.92, 8.59, 46.98], [0.42, 4.74, 46.55], [-2.31, 9.16, 45.73], [2.65, 5.61, 45.34], [-1.69, 6.25, 44.99], [-5.81, 9.21, 44.61], [0.54, 7.12, 43.78], [-3.2, 9.78, 43.35], [-2.92, 7.12, 42.74], [2.79, 5.49, 41.91], [0.17, 4.9, 41.3], [-5.17, 8.74, 40.87], [-0.11, 7.58, 40.04], [-5.07, 11.13, 39.66], [-3.06, 7.23, 39.3], [1.05, 4.28, 38.92], [-2.96, 9.62, 38.1], [0.78, 6.96, 37.67], [-1.83, 6.36, 37.05], [-5.25, 11.09, 36.16], [-4.89, 8.24, 35.62], [0.39, 4.67, 35.11], [-2.38, 9.03, 34.51], [2.69, 5.37, 33.94], [-1.98, 6.1, 33.86], [-5.86, 9.04, 33.2], [0.92, 7.05, 31.69], [-3.38, 9.73, 31.97], [-3.09, 7.08, 31.42], [0.45, 2.25, 53.35], [-2.04, 1.58, 52.61], [-7.4, 5.42, 52.41], [-2.46, 4.34, 51.41], [-7.21, 7.74, 51.19], [-5.34, 3.94, 50.63], [-1.25, 1.01, 50.26], [-5.28, 6.36, 49.46], [-1.53, 3.67, 49.06], [-4.15, 3.09, 48.41], [-7.54, 7.99, 47.6], [-7.25, 5.34, 46.98], [-1.91, 1.49, 46.55], [-4.64, 5.91, 45.73], [0.32, 2.36, 45.34], [-4.02, 3.0, 44.99], [-8.14, 5.96, 44.61], [-1.79, 3.87, 43.78], [-5.53, 6.53, 43.35], [-5.25, 3.87, 42.74], [0.46, 2.24, 41.91], [-2.16, 1.65, 41.3], [-7.5, 5.49, 40.87], [-2.44, 4.33, 40.04], [-7.39, 7.88, 39.66], [-5.39, 3.98, 39.3], [-1.27, 1.03, 38.92], [-5.29, 6.37, 38.1], [-1.55, 3.71, 37.67], [-4.16, 3.11, 37.05], [-7.62, 7.84, 36.16], [-2.69, 11.54, 35.63], [2.58, 7.81, 35.01], [-4.48, 5.7, 34.53], [0.26, 2.25, 34.0], [0.69, 9.17, 33.38], [-3.58, 12.35, 33.2], [-1.89, 3.86, 32.54], [-5.72, 6.57, 31.9], [-5.39, 3.87, 31.21]], "relaxed_positions_A": [[1.35, 3.98, 7.13], [-0.75, 3.07, 7.9], [-5.36, 6.15, 7.92], [-3.23, 7.16, 7.36], [-6.75, 7.35, 9.47], [2.26, 3.31, 9.35], [-9.04, 6.49, 9.46], [-4.47, 10.55, 9.5], [-3.32, 7.3, 11.48], [-5.63, 6.5, 11.49], [-1.12, 3.24, 11.48], [1.19, 4.05, 11.46], [-4.45, 10.56, 13.48], [-9.08, 6.5, 13.48], [-6.75, 9.75, 13.48], [-6.78, 7.32, 13.48], [1.2, 4.07, 15.48], [-1.11, 3.25, 15.48], [-5.64, 6.5, 15.48], [-3.35, 7.31, 15.48], [-6.78, 7.31, 17.48], [2.33, 3.25, 17.48], [-9.08, 6.5, 17.48], [-4.45, 10.57, 17.48], [-3.34, 7.32, 19.47], [1.22, 6.5, 19.48], [-1.11, 3.25, 19.48], [1.19, 4.06, 19.48], [-4.45, 10.56, 21.47], [0.0, 0.0, 21.48], [2.33, 3.25, 21.48], [-6.78, 7.32, 21.48], [1.2, 4.07, 23.47], [-1.11, 3.25, 23.48], [-5.64, 6.5, 23.48], [-3.35, 7.31, 23.48], [-6.78, 7.3, 25.48], [2.33, 3.24, 25.48], [-4.42, 12.97, 25.46], [-4.44, 10.53, 25.49], [-3.34, 7.28, 27.5], [1.28, 6.4, 27.5], [-1.08, 3.3, 27.39], [1.23, 4.0, 27.5], [-4.61, 10.58, 29.44], [-8.78, 6.42, 29.11], [2.01, 3.48, 29.82], [-6.73, 7.53, 29.51], [-5.52, 3.98, 7.13], [-2.96, 9.57, 7.9], [1.51, 6.15, 7.92], [3.64, 7.16, 7.36], [0.11, 7.35, 9.47], [-4.6, 3.31, 9.35], [-2.17, 6.49, 9.46], [-2.26, 4.05, 9.5], [3.54, 7.3, 11.48], [1.24, 6.5, 11.49], [-3.33, 9.74, 11.48], [-1.02, 10.55, 11.46], [-2.24, 4.06, 13.48], [-2.21, 6.5, 13.48], [-4.54, 3.25, 13.48], [0.09, 7.32, 13.48], [-5.67, 4.07, 15.48], [-3.32, 9.75, 15.48], [1.22, 6.5, 15.48], [3.52, 7.31, 15.48], [0.09, 7.31, 17.48], [-4.54, 3.25, 17.48], [-2.21, 6.5, 17.48], [-2.24, 4.07, 17.48], [-1.13, 0.81, 19.47], [-5.64, 6.5, 19.48], [-3.32, 9.75, 19.48], [-1.02, 10.56, 19.48], [-2.24, 4.06, 21.47], [-2.21, 6.5, 21.48], [-4.54, 3.25, 21.48], [0.09, 7.32, 21.48], [-5.67, 4.07, 23.47], [-3.32, 9.75, 23.48], [1.22, 6.5, 23.48], [3.52, 7.31, 23.48], [0.09, 7.31, 25.52], [0.11, 9.75, 25.47], [-2.21, 6.5, 25.47], [-2.26, 4.08, 25.43], [-1.14, 0.85, 27.42], [-5.67, 6.55, 27.53], [-3.32, 9.73, 27.52], [-5.69, 4.09, 27.46], [-2.05, 3.83, 29.53], [-2.14, 6.27, 29.37], [-4.36, 3.15, 29.26], [0.1, 7.25, 29.57], [2.8, 5.53, 53.38], [0.31, 4.86, 52.64], [-5.05, 8.69, 52.43], [-0.11, 7.62, 51.44], [-4.86, 11.02, 51.22], [-2.99, 7.22, 50.66], [1.1, 4.29, 50.29], [-2.94, 9.64, 49.49], [0.82, 6.95, 49.08], [-1.8, 6.37, 48.43], [-5.19, 11.27, 47.62], [-4.91, 8.62, 47.01], [0.44, 4.77, 46.58], [-2.3, 9.19, 45.75], [2.66, 5.63, 45.37], [-1.67, 6.28, 45.01], [-5.79, 9.23, 44.63], [0.56, 7.14, 43.81], [-3.18, 9.81, 43.38], [-2.9, 7.15, 42.76], [2.8, 5.52, 41.93], [0.19, 4.93, 41.32], [-5.15, 8.77, 40.89], [-0.09, 7.6, 40.06], [-5.05, 11.16, 39.68], [-3.05, 7.26, 39.33], [1.07, 4.31, 38.95], [-2.94, 9.65, 38.12], [0.79, 6.99, 37.69], [-1.82, 6.39, 37.08], [-5.25, 11.1, 36.2], [-4.87, 8.24, 35.59], [0.37, 4.7, 35.16], [-2.36, 9.05, 34.52], [2.66, 5.4, 34.0], [-1.97, 6.16, 33.7], [-5.85, 9.05, 33.2], [0.79, 7.03, 31.77], [-3.39, 9.75, 31.93], [-3.12, 7.09, 31.37], [0.47, 2.28, 53.38], [-2.02, 1.6, 52.64], [-7.38, 5.44, 52.43], [-2.44, 4.37, 51.44], [-7.19, 7.77, 51.22], [-5.32, 3.97, 50.66], [-1.23, 1.04, 50.29], [-5.27, 6.39, 49.49], [-1.51, 3.7, 49.08], [-4.13, 3.12, 48.43], [-7.52, 8.02, 47.62], [-7.24, 5.36, 47.01], [-1.89, 1.52, 46.58], [-4.63, 5.94, 45.75], [0.33, 2.38, 45.37], [-4.0, 3.03, 45.01], [-8.12, 5.98, 44.63], [-1.77, 3.89, 43.81], [-5.51, 6.56, 43.38], [-5.23, 3.9, 42.76], [0.47, 2.27, 41.93], [-2.14, 1.68, 41.32], [-7.48, 5.52, 40.89], [-2.42, 4.35, 40.06], [-7.38, 7.91, 39.68], [-5.37, 4.01, 39.33], [-1.26, 1.06, 38.95], [-5.27, 6.4, 38.12], [-1.53, 3.73, 37.69], [-4.14, 3.14, 37.08], [-7.59, 7.85, 36.19], [-2.7, 11.55, 35.59], [2.58, 7.84, 35.07], [-4.43, 5.72, 34.57], [0.26, 2.27, 34.06], [0.63, 9.21, 33.37], [-3.6, 12.35, 33.2], [-1.87, 3.83, 32.58], [-5.74, 6.57, 31.9], [-5.37, 3.87, 31.23]], "largest_force_eV_per_A": 0.03}, "notes_on_the_results": {"warnings": ["The comparison with measurements had no search of the whole zone, and took every spin–orbit shift from r²SCAN, so it doesn't test how the edges of Bi₂S₃ are found here."], "why_null": "Values of valence_offset_eV, conduction_offset_eV, interface_dipole_eV and alignment that aren't known to be sound are left out."}, "run_times": ["structure search with the learned potential PET-MAD and D3 (176 atoms): 367 s on 16 vCPUs (AMD EPYC).", "r²SCAN+rVV10 potentials and edges of a bulk crystal in our DFT code, 2 runs (8 to 20 atoms): 7 to 10 s each on 16 vCPUs (Intel Xeon).", "HSE06 band edges of a bulk crystal in our DFT code (8 atoms): 28 s on 16 vCPUs (Intel Xeon).", "HSE06 band edges of a bulk crystal in our DFT code (20 atoms): 10 s on 60 vCPUs (AMD EPYC).", "r²SCAN+rVV10 relaxation of a slab in our DFT code, 3 runs (80 to 176 atoms): 102 to 685 s each on 16 vCPUs (AMD EPYC, Intel Xeon).", "r²SCAN+rVV10 single point of a slab in our DFT code, 3 runs (80 to 176 atoms): 72 to 281 s each on 16 vCPUs (AMD EPYC, Intel Xeon).", "HSE06 band edges of ZnGeAs₂, at listed points and over the zone, in our DFT code (8 atoms): 15 s on 16 vCPUs (Intel Xeon).", "HSE06 band edges of Bi₂S₃, at listed points and over the zone, in our DFT code (20 atoms): 26 s on 16 vCPUs (AMD EPYC).", "HSE06 band edges of Bi₂S₃ over the zone, without and with spin–orbit coupling, each started from r²SCAN, in our DFT code (20 atoms): 191 s on 16 vCPUs (Intel Xeon)."]}